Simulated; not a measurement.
{"formula": "Sr3CaPtO6", "space_group": "R-3c", "property": "lattice thermal conductivity", "of": {"temperature_K": 300}, "method": {"name": "the phonons' Boltzmann equation with three-phonon, four-phonon and isotope scattering, and wave-like tunnelling between branches, on forces from r²SCAN", "program": "The DFT code, phono3py 4.13 and FourPhonon 1.3, with our own scripts for the force constants", "known_error": "In our test of r²SCAN near 300 K on 44 crystals that are bonded in three dimensions, it lay typically 13% above single crystals' measured values and 50% above polycrystals', and one in ten was off by a factor of 2."}, "notes": ["Sr and Ca are ordered here on sites with like surroundings, over which a real sample may mix them at random. The conductivity is the ordered model's. Scattering by disorder is left out, so the disordered alloy's may be several times lower, above all where it mixes unlike masses.", "The conductivity is a mean over directions, for the perfect lattice as it is at 0 K, whether or not that survives to this temperature.", "The force constants were fitted to the forces in 64 randomly displaced supercells, with Born charges found by perturbation theory with r²SCAN.", "The strongest bonds set the cubic forces' share, which says little of a loosely held atom.", "The carriers' medians are weighted by the heat that each mode carries, and that of the free path needn't be the product of the other two. These medians follow whichever modes still carry the heat, so more scattering can raise them.", "Branches are counted from the lowest at each wavevector.", "The phonons' mesh has 375 wavevectors, and a listed mode's share of the heat is that of all its equivalent wavevectors together. The modes nearest Γ also stand for the longer waves that the mesh misses, so their shares, and those of the lowest frequencies, depend on the mesh.", "Tunnelling between branches is in the conductivity, and is left out of the shares of the heat and of the medians.", "Wavevectors q are in the reciprocal axes of the conventional cell.", "The values leave out spin–orbit coupling.", "The remaining notes are on the crystal's structure and ground state.", "In our tests on compounds of Rh, Ir, Pd, Pt or Au with oxygen or a halogen, the gap in r²SCAN was typically 30 to 50% narrower than HSE06's, which may itself be too wide."], "values": {"conductivity_W_per_m_K": 5.6, "conductivity_by_axis_W_per_m_K": {"a": 4.9, "b": 4.9, "c": 7.0}, "isotopically_pure_conductivity_W_per_m_K": 5.6, "conductivity_in_100_nm_grains_W_per_m_K": 4.1, "conductivity_by_axis_within_one_100_nm_grain_W_per_m_K": {"a": 3.6, "b": 3.6, "c": 5.1}, "frequency_below_which_heat_is_carried_in_100_nm_grains_cm-1": {"50%": 83, "90%": 184}, "percent_of_heat_by_the_lowest_three_branches_in_100_nm_grains": 60, "lattice_thermal_diffusivity_mm2_per_s": 2.3, "isochoric_heat_capacity_MJ_per_m3_K": 2.4, "heat_carriers": {"median_free_path_nm": 26, "median_speed_km_per_s": 2.9, "median_lifetime_ps": 7.6, "percent_of_heat_capacity_that_carries_half_the_heat": 1.3}, "frequency_below_which_heat_is_carried_cm-1": {"50%": 73, "90%": 152}, "percent_of_heat_by_frequency_cm-1": {"0 to 50": 31, "50 to 100": 43, "100 to 150": 16, "150 to 200": 4, "200 to 250": 1, "250 to 300": 2, "over 300": 4}, "percent_of_heat_by_branch": {"1": 19, "2": 23, "3": 27, "4": 6, "5": 5, "6": 1, "7 to 66": 19}, "modes_that_carry_the_most_heat": [{"branch": 3, "at": "q = (1/5, 0, 0)", "equivalent_wavevectors": 6, "frequency_cm-1": 42, "speed_km_per_s": 5.2, "lifetime_ps": 23, "percent_of_heat": 5.0}, {"branch": 3, "at": "q = (0, 0, 1/5)", "equivalent_wavevectors": 2, "frequency_cm-1": 35, "speed_km_per_s": 6.0, "lifetime_ps": 55, "percent_of_heat": 3.8}, {"branch": 3, "at": "q = (0, 1/5, 1/5)", "equivalent_wavevectors": 6, "frequency_cm-1": 53, "speed_km_per_s": 5.3, "lifetime_ps": 15, "percent_of_heat": 2.6}, {"branch": 3, "at": "q = (1/5, 0, 1/5)", "equivalent_wavevectors": 6, "frequency_cm-1": 55, "speed_km_per_s": 5.3, "lifetime_ps": 14, "percent_of_heat": 2.6}, {"branch": 1, "at": "q = (1/5, 0, 0)", "equivalent_wavevectors": 6, "frequency_cm-1": 23, "speed_km_per_s": 3.0, "lifetime_ps": 36, "percent_of_heat": 2.5}, {"branch": 2, "at": "q = (1/5, 0, 0)", "equivalent_wavevectors": 6, "frequency_cm-1": 25, "speed_km_per_s": 3.2, "lifetime_ps": 28, "percent_of_heat": 2.3}, {"branch": 2, "at": "q = (0, 1/5, 1/5)", "equivalent_wavevectors": 6, "frequency_cm-1": 33, "speed_km_per_s": 3.3, "lifetime_ps": 31, "percent_of_heat": 2.2}, {"branch": 2, "at": "q = (1/5, 0, 1/5)", "equivalent_wavevectors": 6, "frequency_cm-1": 32, "speed_km_per_s": 3.2, "lifetime_ps": 31, "percent_of_heat": 2.1}], "heat_capacity_weighted_anharmonic_linewidth_percent_of_frequency": 1.5, "cubic_forces_at_classical_thermal_displacements_percent_of_harmonic": 15, "four_phonon_percent_of_heat_carrying_phonons_scattering": 5, "tunnelling_percent_of_conductivity": 7}, "structure": {"cell": {"a": 9.733, "c": 11.504}, "sites": [["Sr", "18e", 0.3652, 0, 0.25], ["Ca", "6a", 0, 0, 0.25], ["Pt", "6b", 0, 0, 0], ["O", "36f", 0.0242, 0.1802, 0.3938]], "relaxed_in": "r²SCAN", "starting_structure": "a guess, made by putting other elements into another crystal's structure, and relaxing or resizing it with learned potentials"}, "ground_state": {"method": "r²SCAN", "program": "dft", "energy_above_hull_meV_per_atom": 0, "magnetic_order": "none"}, "notes_on_the_results": {"notes": ["The conductivity would be 5% higher without four-phonon scattering, and unchanged in the relaxation-time approximation.", "Our own correction for the longest sound waves, which phono3py's mesh samples poorly, gives 11% of the conductivity.", "The grains' walls are taken to scatter every phonon. The conductivity in grains includes 0.39 W/(m K) of tunnelling, which was calculated again with the walls' scattering added to the modes' widths. The values by axis within one grain include tunnelling.", "Tunnelling isn't calculated again for the mean values without four-phonon scattering and with one isotope of each element, but is held at 0.39 W/(m K).", "By the fitted force constants, the lowest optical mode at Γ is 114 cm⁻¹, moving the atoms mostly perpendicular to c, with 100% of its kinetic energy on Sr; and the lowest mode of the waves that double the cell, at q = (1/2, 0, 1/2), is 70 cm⁻¹, moving the atoms mostly perpendicular to c, with 48% of its kinetic energy on Sr, 29% on Pt and 15% on O. A mode can be low because its atoms are heavy, so these shares needn't show which atom is held most loosely.", "A separate calculation of its harmonic spectrum, by frozen waves, found no imaginary mode at its own wavevectors."]}, "run_times": {"this_property": ["Drawing of randomly displaced supercells: 2 s on 4 vCPUs (AMD EPYC).", "r²SCAN single point, 56 runs: from 10 s (110 atoms, 2 k-points) to 36 s (110 atoms, 2×2×2 k-mesh) on 16 vCPUs, summing to 16 min.", "r²SCAN single point, 12 runs (66 atoms, 4 k-points): 23 to 28 s each on 4 vCPUs (AMD EPYC), summing to 5.0 min.", "r²SCAN DFPT permittivity and Born charges with their ground state (22 atoms, 54 k-points, further k-points of its own for the field's response): 17 s on 16 vCPUs (AMD EPYC).", "phono3py and FourPhonon, phonon Boltzmann transport with three-phonon scattering and randomly sampled four-phonon processes, after a fit of force constants to given forces (22 atoms, 375 three-phonon q-points): 5.3 min on 16 vCPUs (AMD EPYC).", "Together these used 6.1 vCPU-hours."]}}